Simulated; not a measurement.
{"formula": "AuSe2O5", "space_group": "C2/c", "property": "phonon spectrum", "method": {"name": "harmonic phonons by finite displacements in r²SCAN+rVV10", "program": "The DFT code for the forces and phonopy 4.13 for the interpolation, with our own scripts for the force constants and sums", "known_error": "In our tests of r²SCAN on magnetic insulators, mostly with a U, the highest optical frequency at Γ, without any longitudinal shift, was typically 1% from the measured one and at worst 35% (17 crystals), and the entropy, which lacks the spins' part, up to 22% too low (4)."}, "notes": ["The force constants are from frozen waves at 6 distinct wavevectors, on a superlattice that is at least 11 Å across.", "The LO–TO splitting is from Born charges and ε∞ found by perturbation theory with PBEsol+U, on the crystal as relaxed in PBEsol+U, with a U of 2.5 eV on Au, so the longitudinal modes and the highest frequency are less sure than the rest.", "The optical frequencies at Γ are without the shift of the longitudinal modes.", "The sums over the modes are given whether or not the crystal survives to each temperature, and leave out anharmonicity, thermal expansion and the spins' part.", "An instability between the calculated wavevectors could be missed, as could a weak one to a uniform strain.", "The Debye temperature is that of a Debye spectrum with the same mean frequency, and can lie far from the usual one, which rests on the sound waves.", "The dispersion's lines are in the reciprocal axes of the conventional cell, and run from Γ up to the wave that doubles the primitive cell. A point with * is interpolated, which is least sure for the lowest branches, and can make a real mode imaginary. At ζ = 0 the longitudinal modes have their shift for that direction.", "Wavevectors q are in the reciprocal axes of the conventional cell.", "The values leave out spin–orbit coupling.", "The remaining notes are on the crystal's structure and ground state.", "Without a U, the gap in r²SCAN+rVV10 of a compound with moments on an open d shell can be several times too narrow.", "r²SCAN+rVV10 can choose the wrong magnetic order, or give one to a crystal that really has none."], "caution": "Some of these results are doubtful; see the notes after them.", "values": {"has_imaginary_modes": false, "highest_frequency_cm-1": 822, "optical_frequencies_at_gamma_cm-1": [56, 66, 68, 86, 89, 98, 122, 124, 126, 128, 129, 135, 152, 172, 183, 221, 251, 266, 276, 282, 291, 306, 321, 324, 336, 364, 376, 384, 394, 398, 416, 422, 454, 494, 500, 529, 539, 676, 706, 713, 734, 785, 788, 797, 805], "highest_longitudinal_frequency_at_gamma_cm-1": 822, "frequencies_at_zone_boundary_cm-1": {"q = (1, 0, 0)": [33, 37, 54, 63, 68, 74, 75, 76, 103, 104, 122, 124, 127, 135, 135, 143, 167, 190, 216, 258, 267, 275, 276, 276, 305, 311, 343, 345, 374, 380, 385, 392, 398, 421, 428, 464, 493, 506, 514, 590, 676, 706, 725, 725, 785, 790, 796, 806], "q = (0, 0, 1/2)": [35, 35, 45, 45, 59, 59, 88, 88, 105, 105, 116, 116, 141, 141, 158, 158, 163, 163, 236, 236, 258, 258, 311, 311, 323, 323, 332, 332, 347, 347, 396, 396, 417, 417, 435, 435, 495, 495, 537, 537, 702, 702, 735, 735, 792, 792, 802, 802], "q = (1/2, 1/2, 1/2)": [40, 45, 53, 59, 62, 71, 72, 91, 103, 116, 118, 122, 125, 130, 149, 159, 176, 180, 231, 233, 256, 256, 288, 308, 311, 315, 340, 342, 362, 368, 386, 388, 417, 423, 427, 435, 496, 500, 522, 558, 696, 700, 718, 725, 790, 793, 799, 803], "q = (1, 0, 1/2)": [43, 43, 53, 53, 66, 66, 93, 93, 104, 104, 114, 114, 147, 147, 152, 152, 158, 158, 236, 236, 255, 255, 286, 286, 310, 310, 344, 344, 363, 363, 391, 391, 417, 417, 440, 440, 498, 498, 542, 542, 710, 710, 730, 730, 786, 786, 800, 800], "q = (1/2, 1/2, 0)": [48, 52, 52, 58, 63, 66, 68, 84, 97, 109, 114, 115, 130, 144, 150, 158, 167, 219, 220, 223, 259, 272, 274, 279, 308, 328, 343, 352, 366, 375, 381, 403, 406, 410, 422, 442, 502, 504, 532, 557, 694, 700, 713, 724, 773, 793, 807, 814]}, "dispersion_cm-1": {"(ζ, 0, 0)": {"ζ = 0": [0, 0, 0, 56, 66, 68, 89, 90, 98, 122, 124, 126, 128, 129, 135, 152, 172, 185, 223, 251, 266, 276, 282, 291, 311, 324, 336, 355, 364, 376, 384, 395, 398, 416, 422, 460, 494, 500, 539, 581, 676, 706, 713, 734, 785, 788, 801, 805], "ζ = 1/2*": [26, 29, 42, 60, 67, 69, 83, 86, 96, 113, 125, 126, 128, 133, 137, 144, 168, 187, 219, 255, 266, 273, 278, 295, 301, 312, 347, 348, 370, 376, 384, 395, 396, 418, 425, 462, 494, 503, 527, 585, 675, 706, 717, 731, 786, 787, 799, 806], "ζ = 1": [33, 37, 54, 63, 68, 74, 75, 76, 103, 104, 122, 124, 127, 135, 135, 143, 167, 190, 216, 258, 267, 275, 276, 276, 305, 311, 343, 345, 374, 380, 385, 392, 398, 421, 428, 464, 493, 506, 514, 590, 676, 706, 725, 725, 785, 790, 796, 806]}, "(0, ζ, 0)": {"ζ = 0": [0, 0, 0, 56, 66, 68, 86, 89, 98, 122, 124, 126, 128, 129, 138, 152, 172, 183, 221, 251, 266, 278, 282, 291, 306, 321, 324, 346, 364, 377, 384, 394, 398, 417, 422, 454, 494, 512, 529, 539, 676, 706, 713, 734, 785, 788, 797, 822], "ζ = 1/2*": [37, 43, 53, 57, 59, 66, 68, 82, 104, 107, 110, 124, 130, 145, 151, 156, 167, 219, 221, 223, 260, 271, 279, 280, 295, 331, 342, 354, 365, 375, 382, 404, 405, 409, 424, 443, 503, 506, 522, 563, 695, 698, 714, 723, 774, 791, 807, 814], "ζ = 1": [33, 37, 54, 63, 68, 74, 75, 76, 103, 104, 122, 124, 127, 135, 135, 143, 167, 190, 216, 258, 267, 275, 276, 276, 305, 311, 343, 345, 374, 380, 385, 392, 398, 421, 428, 464, 493, 506, 514, 590, 676, 706, 725, 725, 785, 790, 796, 806]}, "(0, 0, ζ)": {"ζ = 0": [0, 0, 0, 58, 66, 68, 87, 89, 98, 122, 126, 127, 128, 129, 135, 152, 172, 183, 222, 251, 266, 276, 282, 291, 314, 321, 324, 336, 364, 376, 384, 394, 398, 416, 422, 454, 494, 500, 532, 539, 676, 713, 734, 749, 785, 788, 800, 805], "ζ = 1/4*": [17, 21, 31, 57, 58, 66, 86, 90, 100, 114, 117, 121, 134, 140, 142, 155, 171, 176, 223, 253, 256, 266, 292, 304, 320, 321, 328, 337, 352, 360, 392, 395, 414, 416, 420, 449, 494, 498, 534, 539, 684, 713, 731, 745, 789, 789, 799, 805], "ζ = 1/2": [35, 35, 45, 45, 59, 59, 88, 88, 105, 105, 116, 116, 141, 141, 158, 158, 163, 163, 236, 236, 258, 258, 311, 311, 323, 323, 332, 332, 347, 347, 396, 396, 417, 417, 435, 435, 495, 495, 537, 537, 702, 702, 735, 735, 792, 792, 802, 802]}}, "density_of_states": {"bin_width_cm-1": 50, "percent_of_modes": [5, 13, 13, 6, 4, 9, 8, 9, 8, 3, 5, 1, 0, 2, 6, 5, 3]}, "mean_frequency_cm-1": 334, "mean_frequency_by_element_cm-1": {"Au": 102, "Se": 248, "O": 415}, "debye_temperature_of_the_mean_frequency_K": 642, "widest_gap_cm-1": 85, "branch_groups": [{"branches": 36, "range_cm-1": [0, 464], "kinetic_energy_percent": {"O": 54, "Se": 29, "Au": 17}}, {"branches": 4, "range_cm-1": [492, 590], "kinetic_energy_percent": {"O": 91}}, {"branches": 4, "range_cm-1": [675, 751], "kinetic_energy_percent": {"O": 81, "Se": 19}}, {"branches": 4, "range_cm-1": [773, 822], "kinetic_energy_percent": {"O": 89, "Se": 11}}], "zero_point_energy_meV_per_atom": 62.2, "vibrational_free_energy_meV_per_atom": {"50 K": 62, "100 K": 59, "200 K": 45, "298 K": 24, "600 K": -77, "1000 K": -268}, "vibrational_entropy_J_per_K_mol_atoms": {"50 K": 3.3, "100 K": 8.3, "200 K": 17.2, "298 K": 24.2, "600 K": 39.3, "1000 K": 51.5}, "isochoric_heat_capacity_J_per_K_mol_atoms": {"50 K": 5.1, "100 K": 9.7, "200 K": 16.0, "298 K": 19.4, "600 K": 23.2, "1000 K": 24.3}, "isochoric_specific_heat_at_298_K_J_per_g_K": 0.357, "mean_on_site_force_constant_N_per_m": {"Au": 218, "Se": 479, "O": 209}, "rms_displacement_along_one_axis_at_298_K_Å": {"Au": 0.112, "Se": 0.107, "O": 0.128}, "rms_displacement_along_one_axis_at_0_K_Å": {"Au": 0.036, "Se": 0.041, "O": 0.064}, "rms_displacement_by_axis_at_298_K_Å": {"Au": {"a": 0.112, "b": 0.104, "c": 0.12}, "Se": {"a": 0.108, "b": 0.101, "c": 0.112}, "O": {"a": 0.123, "b": 0.126, "c": 0.135}}}, "structure": {"cell": {"a": 12.244, "b": 5.807, "c": 7.086, "beta": 108.6}, "sites": [["Au", "4a", 0, 0, 0], ["Se", "8f", 0.1417, 0.4188, 0.326], ["O", "4e", 0, 0.5493, 0.25], ["O", "8f", 0.1324, 0.2423, 0.511], ["O", "8f", 0.1332, 0.2438, 0.1329]], "relaxed_in": "r²SCAN+rVV10", "starting_structure": "a guess, made by putting other elements into another crystal's structure, and relaxing or resizing it with learned potentials"}, "ground_state": {"method": "r²SCAN+rVV10", "program": "dft", "energy_above_hull_meV_per_atom": 56, "magnetic_order": "antiferromagnetic"}, "notes_on_the_results": {"notes": ["The zone's boundary is listed only where a wave doubles the cell. The softest mode there has 60% of its kinetic energy on Au, 25% on Se and 15% on O, and moves the atoms mostly along c. Au moves furthest.", "The displacements are rough, since they rest on long waves that slide layers, chains or molecules past one another.", "The forces are those of its calculated antiferromagnetic order at 0 K."]}, "run_times": {"this_property": ["r²SCAN+rVV10 single point, 119 runs (spin-polarised): from 35 s (32 atoms, 144 k-points) to 6.2 min (64 atoms, 72 k-points) on 16 vCPUs, summing to 5.5 h.", "PBEsol+U single point, 2 runs (32 atoms, 24 k-points, spin-polarised): 22 to 39 s each on 4 vCPUs (Intel Xeon).", "PBEsol+U single point (32 atoms, 96 k-points, spin-polarised): 12 s on 16 vCPUs (AMD EPYC).", "PBEsol+U search for the lowest filling of the orbitals (32 atoms, 9 k-points, spin-polarised, light settings): 28 s on 4 vCPUs (Intel Xeon).", "PBEsol+U relaxation, 2 runs (32 atoms, spin-polarised): 22 s (48 k-points, 10 steps) and 37 s (90 k-points, 2 steps) on 16 vCPUs.", "PBEsol+U single point with band energies, 2 runs (32 atoms, 90 k-points, spin-polarised): 17 s (bands at 29 k-points) and 52 s (bands at 101 k-points) on 16 vCPUs.", "PBEsol+U DFPT permittivity and Born charges with their ground state (32 atoms, 90 k-points, further k-points of its own for the field's response, spin-polarised): 2.5 min on 16 vCPUs (AMD EPYC).", "phonopy, phonon spectrum and thermal properties from given force constants (16 atoms): 19 s on 4 vCPUs (Intel Xeon).", "phonopy, phonon density of states from given force constants (16 atoms): 8 s on 4 vCPUs (Intel Xeon).", "phonopy, phonon dispersion from given force constants (16 atoms): 2 s on 4 vCPUs (Intel Xeon).", "Together these used 89 vCPU-hours."]}}